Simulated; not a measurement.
{"material": "P6₃mc AlN(11-20) on C2/c Nb₂O₅(100)", "family": "junctions of semiconductors and insulators", "design": {"substrate": "Nb2O5", "film": "AlN", "fit": 1}, "method": "One abrupt interface between two stoichiometric slabs in vacuum, at 0 K, with the film strained to the substrate. Indices are on the axes of each space group's standard setting. Each crystal was relaxed beforehand in r²SCAN+rVV10 in VASP. The learned potential PET-MAD ranked its faces and endings, and with D3 chose the arrangement, and but for magnetic metals and some other magnets set the film's thinning and inner displacements and each slab's far face, which DFT holds as they are. r²SCAN+rVV10 in our DFT code (PAW, 480 eV, dipole correction) relaxed up to 6 Å on each side of the interface, and the same atoms of each slab alone, for up to three pairs of endings. The values are those of the pair with the highest work of separation less the cost of its two cuts, which is the potential's less what the bare slabs gain in DFT. Band edges are those of the unstrained bulk crystals in HSE06, plus any spin–orbit shift from r²SCAN in VASP, lined up by the atoms' potentials in each slab's middle, and followed to the interface along any field there.", "check_against_measurements": {"summary": "The valence offsets were compared with published measurements on 103 pairs, whatever face was measured, and the conduction offsets on 40, many of them derived from measured gaps. They were 0.91 and 0.93 eV off (root mean square). Half of the valence offsets were within 0.38 eV, but 19 missed by over 1 eV, and the worst by 3.9 eV. Sorted afterwards, those with a face that is said to be made neutral by a partly filled plane, or with a warning of a field, did no better than predicting no change, and those with a gap of over 6 eV were about 1.2 eV off. The work and the dipole are unchecked. About a fifth of the library was added after this comparison: most of its magnets, ordered alloys and semimetals, every crystal of over 24 atoms, and those with Pr, Nd or a noble gas.", "properties": {"valence offset": {"bar": "missed, with a mean error in a change of 0.92 eV, against a bar of 0.35 and 1.76 for predicting no change", "least_change_taken_as_resolved": "0.95 eV"}, "conduction offset": {"bar": "missed, with a mean error in a change of 0.70 eV, against a bar of 0.35 and 1.42 for predicting no change", "least_change_taken_as_resolved": "0.95 eV"}}}, "known_limit": "Our DFT code often warns that a k-mesh, which is shifted off Γ, lacks the crystal's symmetry. For 107 bulk crystals with that warning, the HSE06 gaps were within 0.1 eV of VASP's. Its effect on the slabs is untested.", "warnings": ["Nothing tests how far the two crystals would react in time, or whether this interface could be grown. Other faces, endings or oxygen contents can give very different values."], "substrate": {"formula": "Nb2O5", "space_group": "C2/c", "lattice_lengths_A": [12.77, 4.868, 5.545], "face": "(100)", "cells_in_the_ending": 1, "outer_planes_before_relaxing": "O₂, Nb₂ at 0.8 Å, O₂ at 1.2 Å, O₂ at 2.5 Å", "on_the_relaxed_bare_face": "each element's outermost atom lies at a depth of 0.0 Å for O and 0.8 Å for Nb", "hse06_gap_eV": 4.11, "r2scan_rvv10_gap_without_spin_orbit_coupling_eV": 3.09, "spin_orbit_coupling_included": true, "bare_ionisation_energy_eV": 8.77, "bare_electron_affinity_eV": 4.67}, "film": {"formula": "AlN", "space_group": "P6_3mc", "lattice_lengths_A": [3.102, 3.102, 4.972], "face": "(11-20)", "cells_in_the_ending": 1, "outer_planes_before_relaxing": "Al₂N₂, Al₂N₂ at 1.6 Å", "on_the_relaxed_bare_face": "each element's outermost atom lies at a depth of 0.0 Å for N and 0.2 Å for Al", "note": "The lattice lengths are the unstrained crystal's, and the bare levels the strained film's.", "hse06_gap_eV": 5.64, "r2scan_rvv10_gap_without_spin_orbit_coupling_eV": 4.88, "spin_orbit_coupling_included": false, "bare_ionisation_energy_eV": 6.88, "bare_electron_affinity_eV": 1.24}, "fit": "1 cell of AlN(11-20) on 1 of Nb₂O₅(100), with [0001] along [010], in 27.0 Å² and 90 atoms; the film is strained by +3.2% and −2.1% in the plane and −0.2% along its normal", "values": {"valence_offset_eV": 0.67, "conduction_offset_eV": 2.2, "work_of_separation_J_per_m2": 2.65, "shortest_distance_across_A": 1.81, "interface_dipole_eV": -1.23, "alignment": "staggered (type II), with the lower conduction edge in Nb₂O₅ and the higher valence edge in AlN"}, "standard_errors": {}, "definitions": {"valence_offset_eV": "The film's valence edge less the substrate's.", "conduction_offset_eV": "The film's conduction edge less the substrate's.", "work_of_separation_J_per_m2": "The energy to part the interface into two relaxed slabs, with the film still strained.", "shortest_distance_across_A": "The shortest distance between an atom of the substrate and one of the film.", "interface_dipole_eV": "How far joining raises the film's levels against the substrate's, from where a common vacuum level puts them."}, "search": ["the learned potential PET-MAD, with D3's dispersion, relaxed 32 placings, and has a work of separation of 2.62 J/m² for this one", "Nb₂O₅ ends, before relaxing and in one cell of its face, in O₂, Nb₂ at 0.8 Å, O₂ at 1.2 Å, O₂ at 2.5 Å", "AlN ends, before relaxing and in one cell of its face, in Al₂N₂, Al₂N₂ at 1.6 Å"], "other_endings": [], "bonding": "shortest distance across 1.81 Å (Al–O, the film's atom first); contacts within 1.17 times their covalent radii and 0.7 Å of both atoms' shortest: Al–O 7.4 per nm² at 1.81–1.88 Å, N–Nb 7.4 per nm² at 2.17–2.20 Å", "structure": {"cell_A": [[4.868, 0.0, 0.0], [0.0, 5.545, 0.0], [0.0, 0.0, 50.4]], "symbols": "O O Nb Nb O O O O O O Nb Nb O O O O Nb Nb O O O O O O Nb Nb O O O O Nb Nb O O O O O O Nb Nb O O Al Al N N Al Al N N Al Al N N Al Al N N Al Al N N Al Al N N Al Al N N Al Al N N Al Al N N Al Al N N Al Al N N Al Al N N", "substrate_atoms": 42, "positions_from_the_learned_potential_A": [[0.14, 5.12, 7.35], [4.73, 2.35, 7.35], [1.08, 3.54, 8.15], [3.78, 0.77, 8.15], [2.33, 2.12, 8.14], [2.54, 4.9, 8.13], [4.35, 0.87, 9.94], [0.51, 3.64, 9.94], [2.71, 2.78, 11.28], [2.15, 0.01, 11.28], [3.68, 1.32, 11.68], [1.18, 4.09, 11.68], [4.52, 4.97, 12.49], [0.35, 2.2, 12.49], [2.79, 1.14, 13.58], [2.08, 3.91, 13.58], [3.61, 4.81, 14.39], [1.26, 2.03, 14.39], [4.59, 3.34, 14.78], [0.28, 0.57, 14.78], [1.95, 2.5, 16.12], [2.92, 5.27, 16.12], [0.28, 4.43, 17.45], [4.59, 1.66, 17.45], [1.26, 2.97, 17.84], [3.61, 0.19, 17.84], [2.08, 1.09, 18.65], [2.79, 3.86, 18.65], [0.35, 2.8, 19.74], [4.51, 0.03, 19.75], [1.19, 0.91, 20.55], [3.69, 3.68, 20.56], [2.14, 4.98, 20.97], [2.72, 2.21, 20.94], [4.32, 4.11, 22.31], [0.52, 1.43, 22.26], [2.86, 0.64, 23.73], [2.14, 3.32, 23.96], [3.68, 4.59, 24.04], [1.1, 1.8, 24.04], [4.37, 2.53, 24.85], [0.64, 5.3, 24.37], [0.81, 2.58, 42.88], [3.24, 4.07, 42.88], [3.91, 2.42, 43.05], [1.48, 4.23, 43.05], [0.9, 5.19, 41.58], [3.34, 1.46, 41.58], [3.88, 5.19, 41.54], [1.45, 1.46, 41.54], [0.89, 2.41, 39.97], [3.33, 4.24, 39.97], [3.87, 2.41, 39.99], [1.43, 4.24, 39.99], [0.89, 5.18, 38.44], [3.33, 1.47, 38.44], [3.87, 5.19, 38.44], [1.44, 1.46, 38.44], [0.89, 2.41, 36.9], [3.33, 4.24, 36.9], [3.87, 2.41, 36.9], [1.43, 4.23, 36.9], [0.89, 5.18, 35.35], [3.33, 1.47, 35.35], [3.87, 5.19, 35.35], [1.43, 1.46, 35.35], [0.89, 2.41, 33.8], [3.33, 4.24, 33.8], [3.87, 2.41, 33.8], [1.43, 4.23, 33.81], [0.89, 5.18, 32.26], [3.33, 1.47, 32.26], [3.87, 5.19, 32.26], [1.43, 1.46, 32.26], [0.89, 2.41, 30.71], [3.33, 4.24, 30.72], [3.87, 2.42, 30.72], [1.44, 4.23, 30.71], [0.89, 5.19, 29.18], [3.33, 1.47, 29.17], [3.87, 5.19, 29.19], [1.44, 1.47, 29.17], [0.91, 2.43, 27.61], [3.31, 4.24, 27.64], [3.89, 2.44, 27.66], [1.43, 4.24, 27.61], [0.84, 5.28, 26.17], [3.4, 1.51, 26.1], [3.82, 5.21, 26.17], [1.55, 1.46, 26.14]], "relaxed_positions_A": [[0.14, 5.12, 7.35], [4.73, 2.35, 7.35], [1.08, 3.54, 8.15], [3.78, 0.77, 8.15], [2.33, 2.12, 8.14], [2.54, 4.9, 8.13], [4.35, 0.87, 9.94], [0.51, 3.64, 9.94], [2.71, 2.78, 11.28], [2.15, 0.01, 11.28], [3.68, 1.32, 11.68], [1.18, 4.09, 11.68], [4.52, 4.97, 12.49], [0.35, 2.2, 12.49], [2.79, 1.14, 13.58], [2.08, 3.91, 13.58], [3.61, 4.81, 14.39], [1.26, 2.03, 14.39], [4.59, 3.34, 14.78], [0.28, 0.57, 14.78], [1.95, 2.5, 16.12], [2.92, 5.27, 16.12], [0.28, 4.43, 17.45], [4.59, 1.66, 17.45], [1.26, 2.97, 17.84], [3.61, 0.19, 17.84], [2.08, 1.09, 18.65], [2.79, 3.86, 18.65], [0.35, 2.8, 19.74], [4.51, 0.02, 19.75], [1.18, 0.92, 20.55], [3.7, 3.69, 20.56], [2.15, 5.0, 20.97], [2.72, 2.23, 20.94], [4.34, 4.11, 22.3], [0.5, 1.43, 22.25], [2.85, 0.65, 23.71], [2.14, 3.32, 23.97], [3.66, 4.61, 24.03], [1.08, 1.8, 24.04], [4.36, 2.54, 24.84], [0.63, 5.3, 24.36], [0.8, 2.58, 42.88], [3.23, 4.08, 42.88], [3.9, 2.42, 43.05], [1.47, 4.24, 43.05], [0.89, 5.19, 41.58], [3.33, 1.46, 41.58], [3.87, 5.19, 41.54], [1.44, 1.46, 41.54], [0.89, 2.41, 39.97], [3.32, 4.24, 39.97], [3.86, 2.41, 39.99], [1.42, 4.24, 39.99], [0.88, 5.18, 38.44], [3.32, 1.47, 38.44], [3.86, 5.19, 38.44], [1.43, 1.46, 38.44], [0.89, 2.41, 36.9], [3.32, 4.24, 36.9], [3.86, 2.42, 36.9], [1.43, 4.24, 36.9], [0.89, 5.18, 35.35], [3.32, 1.47, 35.35], [3.86, 5.19, 35.35], [1.43, 1.46, 35.35], [0.89, 2.41, 33.81], [3.32, 4.24, 33.81], [3.86, 2.42, 33.81], [1.43, 4.24, 33.81], [0.89, 5.18, 32.26], [3.32, 1.47, 32.26], [3.86, 5.19, 32.26], [1.43, 1.46, 32.26], [0.88, 2.41, 30.71], [3.32, 4.24, 30.72], [3.86, 2.42, 30.72], [1.43, 4.24, 30.71], [0.88, 5.19, 29.17], [3.32, 1.47, 29.17], [3.86, 5.19, 29.18], [1.43, 1.47, 29.16], [0.9, 2.43, 27.61], [3.3, 4.25, 27.63], [3.88, 2.44, 27.65], [1.42, 4.25, 27.6], [0.82, 5.28, 26.16], [3.39, 1.52, 26.08], [3.81, 5.22, 26.15], [1.54, 1.47, 26.13]], "largest_force_eV_per_A": 0.012}, "run_times": ["structure search with the learned potential PET-MAD and D3 (90 atoms): 220 s on 16 vCPUs (AMD EPYC).", "r²SCAN+rVV10 potentials and edges of a bulk crystal in our DFT code, 2 runs (4 to 14 atoms): 4 to 8 s each on 16 vCPUs (AMD EPYC, Intel Xeon).", "HSE06 band edges of a bulk crystal in our DFT code, 2 runs (4 to 14 atoms): 8 to 19 s each on 16 vCPUs (Intel Xeon).", "r²SCAN+rVV10 relaxation of a slab in our DFT code, 3 runs (42 to 90 atoms): 33 to 204 s each on 16 vCPUs (AMD EPYC, Intel Xeon).", "r²SCAN+rVV10 single point of a slab in our DFT code, 3 runs (42 to 90 atoms): 21 to 61 s each on 16 vCPUs (AMD EPYC)."]}